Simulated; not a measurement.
{"formula": "Pt3Se4", "space_group": "Fd-3m", "property": "electric field gradients and quadrupole couplings", "method": {"name": "r²SCAN", "program": "dft", "known_error": "In our tests on 74 crystals, 83 quadrupole couplings of various elements lay typically 10% from the measured ones, and within 25% four times in five, though small ones can be far off."}, "notes": ["The gradients are for atoms at rest. Vzz is the tensor's principal value of largest size. A site's number counts its element's sites in the structure's order.", "Spin–orbit coupling is left out, which can move the gradients at and beside Pt. In our tests it moved some heavy elements' by next to nothing, and Bi's in Bi₂Se₃ by over half."], "values": {"sites": {"Pt1": {"Vzz_1e21_V_per_m2": 0.0}, "Pt2": {"Vzz_1e21_V_per_m2": null}, "Se": {"Vzz_1e21_V_per_m2": 2.73, "asymmetry": 0.0, "Vzz_axis": "along ⟨111⟩ (towards a neighbouring Pt)"}}}, "structure": {"origin_choice": 2, "cell": {"a": 10.526}, "sites": [["Pt", "8a", 0.125, 0.125, 0.125], ["Pt", "16d", 0.5, 0.5, 0.5], ["Se", "32e", 0.2599, 0.2599, 0.2599]], "relaxed_in": "r²SCAN", "starting_structure": "a guess, made by putting other elements into another crystal's structure, and relaxing or resizing it with learned potentials"}, "ground_state": {"method": "r²SCAN", "program": "dft", "energy_above_hull_meV_per_atom": 86, "magnetic_order": "none"}, "notes_on_the_results": {"notes": ["In 10²¹ V/m², Vzz comes out as −7.6 (asymmetry 0.00) at Pt2. That isn't given as a value, since it's what is left of large parts that cancel, on which our codes have disagreed.", "Among the atoms of Se, Vzz lies along 4 different directions.", "By Löwdin's projections, Se's p orbital along the axis of Vzz holds 1.44 electrons, and the two across it 1.44 each on average. These counts move charge from anions to cations, so they compare only between sites with like neighbours, and to about 0.03 electron. In our tests an imbalance of under 0.2 electron followed the gradient poorly.", "The remaining notes are on the crystal's structure and ground state.", "Another structure of this formula, one built by analogy with a form of Pt₃Te₄, in space group R-3m, lies 58 meV per atom below the crystal."]}, "run_times": {"this_property": ["r²SCAN single point with electric field gradients, 2 runs (14 atoms): 36 s (7×7×7 k-mesh) and 52 s (9×9×9 k-mesh) on 4 vCPUs (Intel Xeon).", "r²SCAN single point (14 atoms, 7×7×7 k-mesh): 31 s on 4 vCPUs (Intel Xeon).", "Together these used 7.9 vCPU-minutes."]}}